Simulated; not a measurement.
{"formula": "CaPd4In6", "space_group": "P-6m2", "property": "orbital make-up of the electronic states", "method": {"name": "r²SCAN, with Löwdin's projections of the states", "program": "our DFT code", "known_error": "In our tests on 61 crystals, our DFT code and VASP agreed within 0.05 eV on a centre and 1 point on a share nine times in ten, but another choice of orbitals often changes a share by 10 to 60% of itself, and typically moves a centre by 0.1 eV, or by 0.3 for an early metal's d and 0.7 for a metal's p."}, "notes": ["Our DFT code projects the states on free atoms' orbitals, made orthogonal by Löwdin's method, and our own script averages over energy, so counts and shares are approximate.", "A shell's centre is the mean energy of the middle 80% of its filled states, over all its element's atoms, and its marks are the means around their 10% and 90% points. Its count includes its share of the bonds, so a formally empty shell has one too.", "Energies are from the Fermi level, and states are counted down to −12 eV, or −17 for In 5s and In 5p. A shell may have gaps between its marks, so its centre is a mean and needn't be a level. Weight in a distant band can pull a mark far out, and the centre too.", "Densities of states are of both spins, and are converged to about 5%, except beside narrow peaks and in dips. Those at the Fermi level are averaged over about 0.1 eV, so beside a steep edge they take in its tail.", "The rest of the states lies in shells that aren't named, such as most elements' outer s, or in no orbital, as between the atoms. Most metals' empty p shells aren't projected on, so their neighbours' counts and shares take in part of that weight.", "The empty d shell of Ca is projected on for the shares, and not for the counts.", "The d shell of Ca is wide enough to take in part of the neighbours' states, so its weight at the Fermi level can be too high.", "These states are calculated without spin–orbit coupling, which would split In 5p."], "structure": {"cell": {"a": 7.822, "c": 4.324}, "sites": [["Ca", "1a", 0, 0, 0], ["Pd", "1c", "1/3", "2/3", 0], ["Pd", "3k", 0.7931, 0.2069, 0.5], ["In", "3j", 0.534, 0.466, 0], ["In", "3k", 0.1942, 0.8058, 0.5]], "relaxed_in": "r²SCAN", "starting_structure": "a guess, made by putting other elements into a known structure and scaling its cell"}, "values": {"filled_shells": {"Pd 4d": {"electrons_per_atom": 9.4, "centre_eV": -3.22, "lower_mark_eV": -4.6, "upper_mark_eV": -2.0}, "In 5s": {"electrons_per_atom": 1.1, "centre_eV": -5.64, "lower_mark_eV": -8.6, "upper_mark_eV": -1.2}, "In 5p": {"electrons_per_atom": 2.1, "centre_eV": -3.28, "lower_mark_eV": -7.2, "upper_mark_eV": -0.6}}, "states_at_the_fermi_level_per_eV_per_atom": 0.34, "mean_states_per_eV_per_atom_in_ranges_from_the_fermi_level": {"−1.5 to 0 eV": 0.41, "−0.3 to 0 eV": 0.36, "0 to 0.3 eV": 0.33, "0 to 1.5 eV": 0.31}, "shares_at_the_fermi_level_percent": {"In 5p": 51, "Pd 4d": 21, "In 5s": 13, "Ca 3d": 8, "the rest": 7}, "states_at_the_fermi_level_per_eV_per_atom_of_its_element": {"Ca 3d": 0.3, "Pd 4d": 0.2, "In 5s": 0.082, "In 5p": 0.32}}, "ground_state": {"method": "r²SCAN", "program": "our DFT code", "energy_above_hull_meV_per_atom": 49, "magnetic_order": "none"}, "notes_on_the_results": {"notes": ["Within 1.5 eV of the Fermi level the density of states, per eV and atom and averaged over about 0.1 eV, is highest (0.52) at the lower end of that range. Within 1.5 eV of the Fermi level it is lowest (0.24) at +0.85 eV."]}, "run_times": {"this_property": ["Our DFT code, r²SCAN single point with density of states, 2 runs (11 atoms, 288 k-points, 1,500-point k-mesh for the density of states): 38 to 58 s each on 16 vCPUs (Intel Xeon).", "Of these, the runs added for the analysis of the shells (methods run: r²SCAN) used 10 vCPU-minutes.", "Of these, the runs added for the analysis of the Fermi level (methods run: r²SCAN) used 15 vCPU-minutes.", "A calculation may also rest on runs that weren't added for it."]}}